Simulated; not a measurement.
{"property": "binding of a point defect to a dislocation", "host": "Al", "host_structure": "fcc", "dislocation": "1/2⟨110⟩ edge dislocation", "burgers_vector": "1/2⟨110⟩, 2.84 Å long", "line": "⟨112⟩", "glide_plane": "{111}", "defect": "Mn in place of Al", "series": ["Substitutes for Al, and its vacancy, at the 1/2⟨110⟩ edge dislocation in Al, by defect", "Mn in place of Al at the dislocations of Al, by dislocation", "Substitutional Mn at the 1/2⟨110⟩ edge dislocation in fcc elements, by host"], "definition": "The defect's energy in the perfect crystal less that at its best place found at the core, each over the same cell without it, so that a positive value means attraction. The defect is defined by the atoms added and removed, and may take any shape.", "cell": "A periodic cell of 744 atoms, 9.8 Å long along the line, has two straight dislocations of opposite sign. Each lies 25 Å from the nearest other, and the cell was strained to cancel its mean normal stresses across the line, which leaves shear stresses of up to 0.4 GPa. Like dislocations repeat every 44 Å on a glide plane, which makes a split or spread core narrower than a lone one. One dislocation takes the defect.", "method": "Plane-wave PAW DFT in our DFT code, at 0 K, with no vibrations or spin–orbit coupling. Every run has a cutoff of 330 eV (the middle of its fade, and below the program's default for many elements) and Gaussian smearing of 0.25 eV. PBEsol relaxed the structures, at its own lattice. The values in r²SCAN and RPBE are single points on those, scaled to each one's own volume. Each supercell's energy follows our DFT code's search for lower electronic states, magnetic ones included. The reference is a perfect supercell of 288 atoms with the same length along the line. Forces are under 0.02 eV/Å, with the atoms over 11 Å across the line from the defect held, on a 1×1×2 k-mesh that is shifted by a quarter step. Half-shifted meshes of 2×2×7 and 3×3×7 in the two cells, run from the same moments with no new search, change PBEsol's binding by -0.05 eV, which is added to each method's value. They also decide between places within 0.08 eV.", "search": "At the core the learned potential PET-OMat made 45 relaxations, from unlike sites and from random leaps. DFT relaxed 6 structures: the lowest of those and some sites picked for their strain or bonding. The perfect crystal was searched likewise, with 1 in DFT.", "known_errors": "This kind of calculation narrowly missed its check against measurements. r²SCAN gave 9 of 13 bindings within a factor of 1.5 (median error 18%), while H in Al, N in Fe, O in Ta and Ag in Al were 36 to 70% too weak. Differences between like cases had 13 of 16 signs right, but a median error of 53%, where 50% was allowed. That covers only the hosts Al, Fe, Ni, Cu, Ag, Ta and W. In a test with embedded-atom potentials, this cell bound a vacancy 16% more strongly in Al and 26% more strongly in Cu than a cell over twice as wide. In 5 DFT repeats, a line at least half as long again changed the binding by 0.015 eV (3%) on average. In 11 random cases, a search twice as wide and from another seed changed none by over 0.03 eV (3%). On nine bindings in Al, Cu, Mo and W, eight of them in smaller cells, r²SCAN in VASP differed by 0.012 eV (2%) on average, and by at most 0.035 eV (9%). On 27 in Al, Nb and Ta it differed by 0.029 eV (4%) on average, and most for Fe, whose moments differed too: by 0.12 eV (14%) in Ta, and by 0.23 eV in Nb, where our DFT code found no binding. In 58 tests of r²SCAN, PBEsol and RPBE on small cells, these settings gave forces within 0.5% of those at 600 eV with the default cores.", "binding_energy_eV": {"PBEsol": 0.19, "r²SCAN": 0.01, "RPBE": 0.09}, "agreement": "At least one is within 0.03 eV of zero, so the sign is unsure. They span 0.18 eV, or 186% of their mean size.", "by_place": {"about": "PBEsol's binding at each unlike place that it relaxed, on the relaxations' mesh, plus the finer meshes' change of the best place's binding. So the other rows can be 0.1 eV off.", "columns": ["x from the core's middle (Å)", "y", "the clean site's volume (% over the crystal's)", "nearest atoms", "binding (eV)"], "rows": [[-3.4, -1.1, -2.0, "11 Al at 2.55–2.81 Å", 0.19], [4.6, -1.1, -1.9, "11 Al at 2.56–2.82 Å", 0.17], [1.8, -1.2, -1.7, "11 Al at 2.55–2.79 Å", 0.14], [3.3, -3.4, -2.4, "12 Al at 2.64–2.81 Å", 0.06], [3.4, -12.7, 0.0, "12 Al at 2.73–2.76 Å", 0.0, "between the dislocations"], [-2.4, 1.4, 8.0, "12 Al at 2.67–3.03 Å", -0.38]]}, "structures_in_PBEsol": {"about": "Of the main states. Atoms are given in Å from the guest, with z along the line, and at the core y normal to {111}. The crystal's nearest neighbours are 2.84 Å apart. A Löwdin charge depends on its basis, and suits only a comparison of the two places.", "clean_core": {"atoms_unlike_the_crystal's_by_common_neighbour_analysis_in_4.92_ang_of_line": {"hcp": 7, "other": 8}}, "at_the_core": {"ang_from_the_core's_middle": 3.6, "side": "the extra half-plane's (compressed)", "clean_site's_Voronoi_volume_percent_over_the_crystal's": -2.0, "nearest_atoms": "11 Al at 2.55–2.81 Å", "ang_off_its_site": 0.13, "host_atoms_that_moved_over_0.3_bonds": 0, "Lowdin_charge_e": 0.45, "moment_added_to_the_cell_muB": 1.0, "guest's_Hirshfeld_moment_muB": 1.14, "atoms": ["Mn 0.00 0.00 0.00", "Al 2.55 0.17 -0.09", "Al -2.56 0.30 0.10", "Al 1.28 0.19 2.26", "Al -1.43 -2.08 -0.73", "Al 1.25 -2.18 -0.74", "Al -1.28 0.22 -2.29", "Al -0.60 2.34 1.09", "Al -0.08 -2.15 1.65", "Al 0.79 2.31 -1.22", "Al 1.30 0.00 -2.47", "Al -1.33 0.12 2.47", "Al -2.25 2.63 -1.43", "Al 2.62 2.52 1.33", "Al 2.65 -2.28 1.69", "Al -2.85 -2.12 1.75", "Al -0.10 -2.26 -3.26"]}, "in_the_perfect_crystal": {"nearest_atoms": "12 Al at 2.75–2.76 Å", "ang_off_its_site": 0.0, "host_atoms_that_moved_over_0.3_bonds": 0, "Lowdin_charge_e": 0.56, "moment_added_to_the_cell_muB": 1.8, "guest's_Hirshfeld_moment_muB": 1.96, "atoms": ["Mn 0.00 0.00 0.00", "Al 0.00 -2.24 1.59", "Al 0.00 2.24 -1.59", "Al 2.75 0.00 0.00", "Al -2.75 0.00 0.00", "Al -1.37 -2.24 -0.80", "Al 1.37 2.24 0.80", "Al 1.37 0.00 2.39", "Al -1.37 0.00 -2.39", "Al 1.37 -2.25 -0.80", "Al -1.37 2.25 0.80", "Al -1.37 0.00 2.39", "Al 1.37 0.00 -2.39", "Al 2.86 -2.33 1.64", "Al -2.86 2.33 -1.65", "Al -2.86 -2.33 1.65", "Al 2.86 2.33 -1.65", "Al 0.00 2.32 3.32", "Al 0.00 -2.32 -3.32"]}}, "run_times": ["PBEsol relaxation of the host alone in the dipole's cell, with a search for lower electronic states, in our DFT code (744 atoms): 41 s on one H100.", "a search of a defect's sites and shapes, with the learned potential PET-OMat, 2 runs (288 to 744 atoms): 66 to 91 s each on 16 vCPUs (AMD EPYC, Intel Xeon).", "PBEsol relaxation of the defect in the dipole's cell, with a search for lower electronic states, in our DFT code, 2 runs (744 atoms): 67 to 95 s each on one H100.", "PBEsol relaxation of the defect in the dipole's cell, with a search for lower electronic states, in our DFT code, 4 runs (744 atoms): 57 to 70 s each on one H200.", "PBEsol single point of the host alone in the dipole's cell, on a finer mesh, in our DFT code (744 atoms): 31 s on one H100.", "PBEsol single point of the defect in the dipole's cell, on a finer mesh, in our DFT code, 3 runs (744 atoms): 74 s each on one H200.", "r²SCAN single point of the defect in the dipole's cell, with a search for lower electronic states, in our DFT code (744 atoms): 51 s on one H200.", "r²SCAN single point of the host alone in the dipole's cell, with a search for lower electronic states, in our DFT code (744 atoms): 47 s on one H100.", "RPBE single point of the defect in the dipole's cell, with a search for lower electronic states, in our DFT code (744 atoms): 45 s on one H200.", "RPBE single point of the host alone in the dipole's cell, with a search for lower electronic states, in our DFT code (744 atoms): 30 s on one H200.", "PBEsol relaxation of the host alone in the perfect supercell, with a search for lower electronic states, in our DFT code (288 atoms): 209 s on 8 vCPUs (AMD EPYC).", "PBEsol relaxation of the defect in the perfect supercell, with a search for lower electronic states, in our DFT code (288 atoms): 455 s on 8 vCPUs (AMD EPYC).", "PBEsol single point of the host alone in the perfect supercell, on a finer mesh, in our DFT code (288 atoms): 161 s on 32 vCPUs (AMD EPYC).", "PBEsol single point of the defect in the perfect supercell, on a finer mesh, in our DFT code (288 atoms): 23 s on one H200.", "r²SCAN single point of the defect in the perfect supercell, with a search for lower electronic states, in our DFT code (288 atoms): 455 s on 8 vCPUs (AMD EPYC).", "r²SCAN single point of the host alone in the perfect supercell, with a search for lower electronic states, in our DFT code (288 atoms): 309 s on 8 vCPUs (AMD EPYC).", "RPBE single point of the defect in the perfect supercell, with a search for lower electronic states, in our DFT code (288 atoms): 282 s on 8 vCPUs (AMD EPYC).", "RPBE single point of the host alone in the perfect supercell, with a search for lower electronic states, in our DFT code (288 atoms): 231 s on 8 vCPUs (AMD EPYC)."]}